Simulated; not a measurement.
{"formula": "Ca4Al3Sn", "space_group": "Pmm2", "property": "Bader charges", "method": {"name": "r²SCAN, with Bader's analysis of the density", "program": "our DFT code", "known_error": "In our tests on over 100 crystals, our DFT code's and VASP's mean charges of an element differed by 0.01 e in the median, and by about 0.3 e at most, in perchlorates, where our DFT code's match a calculation with all the electrons."}, "notes": ["Sites are numbered by element in the order of the structure's list, and are given only where an element's atoms differ by 0.05 e or more.", "A Bader charge is not an oxidation state: in a salt it's usually smaller, and in an alloy it also counts how the atoms share the space.", "Our own script averages the atoms' charges, and gives any maximum of the density on a bond between two like atoms of a non-metal or metalloid to those atoms.", "Electrons between the atoms, as in an electride, count as an atom's unless the density has a maximum there.", "The values leave out spin–orbit coupling."], "structure": {"cell": {"a": 4.411, "b": 4.605, "c": 11.445}, "sites": [["Ca", "1a", 0, 0, 0], ["Ca", "1b", 0, 0.5, 0.5021], ["Ca", "1c", 0.5, 0, 0.2856], ["Ca", "1d", 0.5, 0.5, 0.7814], ["Al", "1a", 0, 0, 0.7046], ["Al", "1b", 0, 0.5, 0.2145], ["Al", "1c", 0.5, 0, 0.5802], ["Sn", "1d", 0.5, 0.5, 0.0691]], "relaxed_in": "r²SCAN", "starting_structure": "a guess, made by putting other elements into a known structure and scaling its cell"}, "values": {"mean_charges_e": {"Ca": 1.35, "Al": -1.08, "Sn": -2.14}, "charges_of_unlike_sites_e": {"Al1": -1.33, "Al2": -0.58, "Al3": -1.34}, "mean_basin_volumes_Å3": {"Ca": 16.7, "Al": 38.8, "Sn": 49.1}}, "ground_state": {"method": "r²SCAN", "program": "our DFT code", "energy_above_hull_meV_per_atom": 97, "magnetic_order": "none"}, "run_times": {"this_property": ["Our DFT code, r²SCAN single point with Bader charges (8 atoms, 384 k-points): 31 s on 4 vCPUs (AMD EPYC)."]}}